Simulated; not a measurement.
{"series": "Adsorption of C4F6 on monoclinic HfO₂(001)", "what_changes": "how the surface is ended", "about": "These values are gathered from the members' own records, and the series may have further members that aren't given here. A pair of members is compared in the methods that have both. The methods disagree on it if two put it in opposite orders, each by more than any stated margin, and it's otherwise too close to tell if one is within that margin. Signs are counted likewise. A percentage is null where the mean size is within the margin. Agreement between methods doesn't show that they're right.", "quantities": [{"quantity": "adsorption energy, in eV", "methods_and_checks": ["Plane-wave PAW DFT, with one adsorbate in a periodic slab's cell. A learned potential proposed the poses, r²SCAN+rVV10 relaxed the best, and the other functionals took its lowest structure, which they relaxed again on metals and left as it was elsewhere, so another form may be lower in them. Each value is for the lowest structure found in which the adsorbate stays whole, counted from the clean slab and the free adsorbate, and is negative for binding. A member that reacted in every start, or in effect in its lowest structure, is missing. Reactions weren't searched for and no barrier was calculated, so a member with no remark on a lower product may be only metastable too. Members can also differ in their cell, as each one's coverage shows, and unlike surfaces in their slab's thickness and in how fully they're ended."], "members": [{"member": "bare monoclinic HfO₂(001)", "note": "0.9 per nm²; C bonded to the surface's Hf at 2.33 Å, with 1 Hf–O bond of the slab opened; counted from a metastable form of the clean slab; the search also met a lower product of a reaction, at -6.03 eV in r²SCAN+rVV10; its class is unchecked against measurements", "r²SCAN+rVV10": -2.54, "rev-vdW-DF2": -1.86, "RPBE-D3": -1.15, "HSE06-D3": -2.23, "ωB97M-V": -2.52}, {"member": "fluorinated monoclinic HfO₂(001), with 7.6 bridging F per nm²", "note": "0.9 per nm²; C bonded to the surface's Hf at 2.42 Å; counted from a metastable form of the clean slab; the search also met a lower product of a reaction, at -2.27 eV in r²SCAN+rVV10; its class is unchecked against measurements", "r²SCAN+rVV10": -0.89, "rev-vdW-DF2": -0.34, "RPBE-D3": 0.3, "HSE06-D3": -0.53, "ωB97M-V": -0.98}, {"member": "aminated monoclinic HfO₂(001), with 3.8 bridging NH₂ and 3.8 bridging OH per nm²", "note": "0.9 per nm²; F partly bonded to the surface's Hf at 2.80 Å; counted from a metastable form of the clean slab; the search also met a lower product of a reaction, at -2.18 eV in r²SCAN+rVV10; its class is unchecked against measurements", "r²SCAN+rVV10": -0.6, "rev-vdW-DF2": -0.42, "RPBE-D3": -0.39, "HSE06-D3": -0.52, "ωB97M-V": -0.64}, {"member": "hydroxylated monoclinic HfO₂(001), with 7.6 bridging OH per nm²", "note": "0.9 per nm²; C bonded to the surface's Hf at 2.43 Å, hydrogen-bonded; the search also met a lower product of a reaction, at -1.65 eV in r²SCAN+rVV10; its class is unchecked against measurements", "r²SCAN+rVV10": -0.79, "rev-vdW-DF2": -0.37, "RPBE-D3": 0.05, "HSE06-D3": -0.67, "ωB97M-V": -0.85}], "agreement": {"margin": 0.05, "all methods": {"on_each_member's_sign": {"agree": 2, "disagree": 1, "too_close_to_tell": 1}, "on_each_pair's_order": {"agree": 3, "disagree": 3}}, "rev-vdW-DF2 against r²SCAN+rVV10": {"on_each_member's_sign": {"agree": 4, "disagree": 0}, "on_each_pair's_order": {"agree": 3, "disagree": 1, "too_close_to_tell": 2}, "mean_difference": 0.458, "mean_absolute_difference_as_percent_of_the_mean_size": 38.0, "mean_absolute_difference_in_changes_between_members_as_percent_of_their_mean_size": 27.5}, "RPBE-D3 against r²SCAN+rVV10": {"on_each_member's_sign": {"agree": 2, "disagree": 1, "too_close_to_tell": 1}, "on_each_pair's_order": {"agree": 3, "disagree": 3}, "mean_difference": 0.907, "mean_absolute_difference_as_percent_of_the_mean_size": 75.3, "mean_absolute_difference_in_changes_between_members_as_percent_of_their_mean_size": 65.7}, "HSE06-D3 against r²SCAN+rVV10": {"on_each_member's_sign": {"agree": 4, "disagree": 0}, "on_each_pair's_order": {"agree": 4, "disagree": 1, "too_close_to_tell": 1}, "mean_difference": 0.217, "mean_absolute_difference_as_percent_of_the_mean_size": 18.0, "mean_absolute_difference_in_changes_between_members_as_percent_of_their_mean_size": 17.4}, "ωB97M-V against r²SCAN+rVV10": {"on_each_member's_sign": {"agree": 4, "disagree": 0}, "on_each_pair's_order": {"agree": 6, "disagree": 0}, "mean_difference": -0.0425, "mean_absolute_difference_as_percent_of_the_mean_size": 4.4, "mean_absolute_difference_in_changes_between_members_as_percent_of_their_mean_size": 5.9}}}]}